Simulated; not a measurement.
{"series": "Local modes of O_F–F_i in fluorite CaF₂, by charge", "what_changes": "the charge", "about": "These values are gathered from the members' own records, and the series may have further members that aren't given here. A pair of members is compared in the methods that have both. The methods disagree on it if two put it in opposite orders, each by more than any stated margin, and it's otherwise too close to tell if one is within that margin. Signs are counted likewise. A percentage is null where the mean size is within the margin. Agreement between methods doesn't show that they're right.", "quantities": [{"quantity": "the harmonic wavenumber of the highest local vibrational mode of the defect's light atoms and their neighbours, in cm⁻¹", "methods_and_checks": ["Plane-wave PAW DFT in VASP, by finite displacements, in cells of 64 to 224 sites. Each method relaxes the defect itself, on one fixed lattice. A mode counts as local only outside the host's phonon bands, so a defect with none may still vibrate faster than one whose mode lies in a gap between them. Another method's value is for the mode that is highest in r²SCAN, though it may not be that method's own highest. It's r²SCAN's value times their ratio, which may be from a smaller cell or fewer k-points. A small v is a vacancy. For modes of heavier atoms, r²SCAN passed a check against 45 measured lines in semiconductors, with none in an oxide. It found no mode for one. Its harmonic values of the rest were 2.0% off on average and 9% at worst, and its changes between defects in one host were 8% off, with the right sign in 269 of the 270 that were over 3%. HSE06 was about 2% off, and PBEsol and RPBE 3 to 4% too low."], "members": [{"member": "-1", "note": "In r²SCAN it lies 8% above the host's phonon bands. The light atom with the largest share is O (65%), which is nearest to F at 2.16 Å and Ca at 2.32 Å.", "r²SCAN": 474.0, "HSE06": 463.0, "PBEsol": 479.0, "RPBE": 477.0}, {"member": "0", "note": "In r²SCAN it lies 102% above the host's phonon bands. The light atom with the largest share is O (55%), which is nearest to F at 1.48 Å and Ca at 2.37 Å. Its spin is undecided.", "r²SCAN": 889.0, "HSE06": 957.0, "PBEsol": 887.0, "RPBE": 849.0}], "agreement": {"margin": 10.0, "all methods": {"on_each_member's_sign": {"agree": 2, "disagree": 0}, "on_each_pair's_order": {"agree": 1, "disagree": 0}}, "HSE06 against r²SCAN": {"on_each_member's_sign": {"agree": 2, "disagree": 0}, "on_each_pair's_order": {"agree": 1, "disagree": 0}, "mean_difference": 28.5, "mean_absolute_difference_as_percent_of_the_mean_size": 5.8, "mean_absolute_difference_in_changes_between_members_as_percent_of_their_mean_size": 19.0}, "PBEsol against r²SCAN": {"on_each_member's_sign": {"agree": 2, "disagree": 0}, "on_each_pair's_order": {"agree": 1, "disagree": 0}, "mean_difference": 1.5, "mean_absolute_difference_as_percent_of_the_mean_size": 0.5, "mean_absolute_difference_in_changes_between_members_as_percent_of_their_mean_size": 1.7}, "RPBE against r²SCAN": {"on_each_member's_sign": {"agree": 2, "disagree": 0}, "on_each_pair's_order": {"agree": 1, "disagree": 0}, "mean_difference": -18.5, "mean_absolute_difference_as_percent_of_the_mean_size": 3.2, "mean_absolute_difference_in_changes_between_members_as_percent_of_their_mean_size": 10.4}}}]}